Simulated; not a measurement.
{"formula": "Mn4NiAl5", "space_group": "P4/mmm", "property": "orbital make-up of the electronic states", "method": {"name": "r²SCAN, with Löwdin's projections of the states", "program": "our DFT code", "known_error": "In our tests on 61 crystals, our DFT code and VASP agreed within 0.05 eV on a centre and 1 point on a share nine times in ten, but another choice of orbitals often changes a share by 10 to 60% of itself, and typically moves a centre by 0.1 eV, or by 0.3 for an early metal's d and 0.7 for a metal's p."}, "notes": ["Our DFT code projects the states on free atoms' orbitals, made orthogonal by Löwdin's method, and our own script averages over energy, so counts and shares are approximate.", "A shell's centre is the mean energy of the middle 80% of its filled states, over all its element's atoms, and its marks are the means around their 10% and 90% points. Its count includes its share of the bonds, so a formally empty shell has one too.", "Energies are from the Fermi level, and states are counted down to −12 eV, or −17 for Al 3p. A shell may have gaps between its marks, so its centre is a mean and needn't be a level. Weight in a distant band can pull a mark far out, and the centre too.", "Densities of states are of both spins, and are converged to about 5%, except beside narrow peaks and in dips. Those at the Fermi level are averaged over about 0.1 eV, so beside a steep edge they take in its tail.", "The rest of the states lies in shells that aren't named, such as most elements' outer s, or in no orbital, as between the atoms. Most metals' empty p shells aren't projected on, so their neighbours' counts and shares take in part of that weight.", "The remaining notes are on the crystal's structure and ground state.", "r²SCAN can give a metal moments that are too large, or that the real one lacks, and can choose the wrong order.", "r²SCAN's large moments on Mn made several metals' volumes over 5% too large in our tests."], "structure": {"cell": {"a": 2.789, "c": 17.241}, "sites": [["Mn", "2g", 0, 0, 0.1899], ["Mn", "2g", 0, 0, 0.3968], ["Ni", "1a", 0, 0, 0], ["Al", "1d", 0.5, 0.5, 0.5], ["Al", "2h", 0.5, 0.5, 0.0868], ["Al", "2h", 0.5, 0.5, 0.2935]], "relaxed_in": "r²SCAN", "starting_structure": "a guess, made by putting other elements into another crystal's structure, and relaxing or resizing it with learned potentials"}, "values": {"filled_shells": {"Mn 3d": {"electrons_per_atom": 5.8, "centre_eV": -2.38, "lower_mark_eV": -4.2, "upper_mark_eV": -0.7}, "Ni 3d": {"electrons_per_atom": 9.0, "centre_eV": -2.49, "lower_mark_eV": -4.2, "upper_mark_eV": -1.2}, "Al 3p": {"electrons_per_atom": 2.5, "centre_eV": -3.89, "lower_mark_eV": -7.7, "upper_mark_eV": -0.9}}, "states_at_the_fermi_level_per_eV_per_atom": 0.38, "mean_states_per_eV_per_atom_in_ranges_from_the_fermi_level": {"−1.5 to 0 eV": 0.62, "−0.3 to 0 eV": 0.38, "0 to 0.3 eV": 0.43, "0 to 1.5 eV": 0.42}, "shares_at_the_fermi_level_percent": {"Mn 3d": 53, "Al 3p": 26, "Ni 3d": 11, "the rest": 10}, "states_at_the_fermi_level_per_eV_per_atom_of_its_element": {"Mn 3d": 0.51, "Ni 3d": 0.43, "Al 3p": 0.2}}, "ground_state": {"method": "r²SCAN", "program": "our DFT code", "energy_above_hull_meV_per_atom": 5, "magnetic_order": "antiferromagnetic"}, "notes_on_the_results": {"notes": ["Within 1.5 eV of the Fermi level the density of states, per eV and atom and averaged over about 0.1 eV, is highest (1.06) at −0.75 eV. Within 1.5 eV of the Fermi level it is lowest (0.28) at +0.95 eV."]}, "run_times": {"this_property": ["Our DFT code, r²SCAN single point with density of states (20 atoms, 507 k-points, 1,587-point k-mesh for the density of states, spin-polarised): 54 s on 16 vCPUs (AMD EPYC)."]}}